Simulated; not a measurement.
{"subject": "Segregation of N in place of O, at charge -1, to the (-111) twin boundary of HfO2 (monoclinic)", "series": ["Guests in place of O at the (-111) twin boundary of HfO2 (monoclinic), in which the guest or its charge changes", "N in place of O, at charge -1, at the grain boundaries of HfO2 (monoclinic), in which the boundary changes"], "method": "Plane-wave PAW r²SCAN, at a cutoff of 540 eV, with no spin–orbit coupling, zero-point energy or entropy. The periodic cell has 360 sites and one guest for every 1.32 nm² of the boundary, 11.9 Å from its images. Its size is fixed, and its second boundary is 17.0 Å away. The learned potential PET-MAD proposed forms at the boundary from 115 starts, and another from 200 more. r²SCAN relaxed 19 of those forms, mostly the likeliest to be lowest, and then 3 distortions of its lowest. The perfect crystal, in a cell of 240 sites, was searched likewise. Throughout, the perfect crystal included, the guest replaces one O atom. It may prefer another sort of site, which isn't compared here. A guest beside a vacancy wasn't tried, and a large one may lie lower there. Relaxations ran to 0.015 eV/Å, looser than the program's default, on 2 k-points with a Gaussian smearing of 0.01 eV. Each energy is a single point, with a search for lower electronic states, extrapolated to no smearing. The other cells' meshes are about as dense. The other methods are such single points on r²SCAN's lowest structures, scaled to their own volume of HfO2: HSE06 (510 eV, lengths × 1), DD-PBE0 (510 eV, lengths × 1.001) and PBEsol (510 eV, lengths × 0.9974). DD-PBE0 is the dielectric-dependent hybrid, with 22.0% of exact exchange, from r²SCAN's ε∞ of the crystal. The hybrids' search is the program's lighter one, without its test of stability. The cell's charge is fixed, on a uniform background. No energy or level is corrected for its images, whose effect only partly cancels between sites, and the boundary has no space charge of its own. Levels are one-electron energies, averaged over the k-points and counted from the perfect crystal's valence edge in the same method. Up to four near the gap are listed, if they lie in it or have a fifth of their weight near the guest. Neighbours are an element's atoms up to 1.25 times as far as its nearest. A segregation energy is a form's energy less that of the guest's lowest form in the perfect crystal, so a negative one means that the boundary binds it. For that, the perfect crystal's form was copied to places in the middle of a grain of the same cell and relaxed there, and their mean is the zero. The other methods take one copy, and are corrected by how far that lies from the mean in r²SCAN. Whether the guest would dissolve or precipitate isn't tested.", "known_errors": "In our tests on 5 cases in oxides, twice the area moved the lowest segregation energy by 0.07 eV on average (12% of the mean size, and at most 0.29 eV). Harder searches on other potentials found a form over 0.05 eV lower, in the bulk or at the boundary, in none of 12 random cases.", "lab_check": "Our segregation energies in oxides have no lab check, as we found no usable measurement.", "clean_boundary": {"method": "r²SCAN", "crystal": "monoclinic", "disorientation_deg": 105.09, "energy_J_m2": 0.937, "excess_volume_A": -0.03, "work_of_separation_J_m2": 1.58, "roomiest_hole_radius_A": 2.1, "roomiest_hole_radius_in_the_bulk_A": 2.03, "repeat_in_coincidence_cells": 1, "found_by": "A search of 1,698 trials on interatomic potentials, ranked by the learned PET-MAD, varied the grains' slide, the boundary's number of atoms and its repeat, at the crystal's composition. r²SCAN relaxed the lowest candidates, and this is the lowest of those that ended soundly, or the simplest that ties with it.", "electron's_potential_in_the_upper_grain_over_the_lower_eV": 0.12}, "gap_of_the_perfect_crystal_eV": {"r²SCAN": 4.59, "HSE06": 5.68, "DD-PBE0": 6.15, "PBEsol": 4.0}, "doubts": ["Some of these results are doubtful; see the notes after them."], "in_the_perfect_crystal": [{"form": "in place of O", "r²SCAN": {"site_without_the_guest": {"neighbours": "4 Hf at a mean 2.20 Å and 8 O at a mean 2.75 Å", "Voronoi_volume_A3": 12.2}, "guest_to_neighbours_A": {"Hf": [2.1, 2.12, 2.15, 2.17], "O": [2.57, 2.63, 2.68, 2.71, 2.77, 2.96, 2.98, 3.02]}, "guest_Voronoi_volume_A3": 12.0, "largest_move_of_the_host_A": 0.08, "guest_Bader_charge_e": -1.76, "levels": [{"eV": 0.08, "filling": 1.0, "share_on_the_guest": 0.38, "share_within_3.2_A": 0.63}, {"eV": 0.22, "filling": 1.0, "share_on_the_guest": 0.46, "share_within_3.2_A": 0.76}, {"eV": 0.36, "filling": 1.0, "share_on_the_guest": 0.47, "share_within_3.2_A": 0.82}]}}, {"form": "in place of O", "r²SCAN": {"site_without_the_guest": {"neighbours": "3 Hf at a mean 2.08 Å and 9 O at a mean 2.80 Å", "Voronoi_volume_A3": 13.2}, "guest_to_neighbours_A": {"Hf": [1.99, 2.0, 2.07], "O": [2.6, 2.62, 2.85, 2.85, 2.87, 2.88, 2.95, 2.96, 3.04, 3.23]}, "guest_Voronoi_volume_A3": 13.3, "largest_move_of_the_host_A": 0.09, "guest_Bader_charge_e": -1.67, "levels": [{"eV": 0.14, "filling": 1.0, "share_on_the_guest": 0.45, "share_within_3.2_A": 0.75}, {"eV": 0.53, "filling": 1.0, "share_on_the_guest": 0.51, "share_within_3.2_A": 0.82}, {"eV": 0.89, "filling": 1.0, "share_on_the_guest": 0.58, "share_within_3.2_A": 0.9}], "above_the_lowest_eV": 0.52}}], "in_a_grains_middle": [{"form": "in place of O", "r²SCAN": {"site_without_the_guest": {"neighbours": "4 Hf at a mean 2.20 Å and 8 O at a mean 2.75 Å", "Voronoi_volume_A3": 12.1}, "guest_to_neighbours_A": {"Hf": [2.1, 2.12, 2.14, 2.17], "O": [2.57, 2.63, 2.68, 2.7, 2.78, 2.94, 2.97, 3.04]}, "guest_Voronoi_volume_A3": 12.0, "largest_move_of_the_host_A": 0.08, "guest_Bader_charge_e": -1.76, "levels": [{"eV": 0.14, "filling": 1.0, "share_on_the_guest": 0.01, "share_within_3.2_A": 0.02}, {"eV": 0.19, "filling": 1.0, "share_on_the_guest": 0.33, "share_within_3.2_A": 0.56}, {"eV": 0.33, "filling": 1.0, "share_on_the_guest": 0.45, "share_within_3.2_A": 0.75}, {"eV": 0.49, "filling": 1.0, "share_on_the_guest": 0.47, "share_within_3.2_A": 0.82}], "copies_from_their_mean_eV": [-0.02, -0.02, 0.02, 0.02]}, "HSE06": {"levels": [{"eV": 0.13, "filling": 1.0, "share_on_the_guest": 0.0, "share_within_3.2_A": 0.01}, {"eV": 0.29, "filling": 1.0, "share_on_the_guest": 0.4, "share_within_3.2_A": 0.66}, {"eV": 0.45, "filling": 1.0, "share_on_the_guest": 0.48, "share_within_3.2_A": 0.79}, {"eV": 0.62, "filling": 1.0, "share_on_the_guest": 0.49, "share_within_3.2_A": 0.84}]}}], "at_the_boundary": [{"form": "in place of O, 1.6 Å from the plane (the tightest site)", "such_places_per_nm2": 2.28, "r²SCAN": {"site_without_the_guest": {"neighbours": "4 Hf at a mean 2.17 Å and 8 O at a mean 2.73 Å", "Voronoi_volume_A3": 11.5}, "guest_to_neighbours_A": {"Hf": [2.08, 2.13, 2.13, 2.16], "O": [2.53, 2.65, 2.69, 2.8, 2.86, 2.86, 3.08, 3.16]}, "guest_Voronoi_volume_A3": 11.9, "largest_move_of_the_host_A": 0.63, "guest_Bader_charge_e": -1.76, "levels": [{"eV": 0.14, "filling": 1.0, "share_on_the_guest": 0.06, "share_within_3.2_A": 0.25}, {"eV": 0.2, "filling": 1.0, "share_on_the_guest": 0.02, "share_within_3.2_A": 0.11}, {"eV": 0.36, "filling": 1.0, "share_on_the_guest": 0.4, "share_within_3.2_A": 0.73}, {"eV": 0.52, "filling": 1.0, "share_on_the_guest": 0.37, "share_within_3.2_A": 0.74}], "segregation_energy_eV": -0.16}, "HSE06": {"levels": [{"eV": 0.18, "filling": 1.0, "share_on_the_guest": 0.15, "share_within_3.2_A": 0.35}, {"eV": 0.22, "filling": 1.0, "share_on_the_guest": 0.07, "share_within_3.2_A": 0.22}, {"eV": 0.46, "filling": 1.0, "share_on_the_guest": 0.43, "share_within_3.2_A": 0.76}, {"eV": 0.63, "filling": 1.0, "share_on_the_guest": 0.41, "share_within_3.2_A": 0.78}]}}, {"form": "in place of O, 0.3 Å from the plane", "such_places_per_nm2": 2.28, "r²SCAN": {"site_without_the_guest": {"neighbours": "4 Hf at a mean 2.17 Å and 8 O at a mean 2.74 Å", "Voronoi_volume_A3": 11.6}, "guest_to_neighbours_A": {"Hf": [2.08, 2.14, 2.17, 2.17], "O": [2.56, 2.62, 2.75, 2.77, 2.87, 2.9, 3.12, 3.17]}, "guest_Voronoi_volume_A3": 12.1, "largest_move_of_the_host_A": 0.73, "guest_Bader_charge_e": -1.77, "levels": [{"eV": 0.24, "filling": 1.0, "share_on_the_guest": 0.1, "share_within_3.2_A": 0.38}, {"eV": 0.26, "filling": 1.0, "share_on_the_guest": 0.09, "share_within_3.2_A": 0.31}, {"eV": 0.37, "filling": 1.0, "share_on_the_guest": 0.35, "share_within_3.2_A": 0.67}, {"eV": 0.54, "filling": 1.0, "share_on_the_guest": 0.39, "share_within_3.2_A": 0.78}], "segregation_energy_eV": -0.14}}, {"form": "in place of O, 1.4 Å from the plane", "such_places_per_nm2": 2.28, "r²SCAN": {"site_without_the_guest": {"neighbours": "4 Hf at a mean 2.19 Å and 8 O at a mean 2.77 Å", "Voronoi_volume_A3": 11.8}, "guest_to_neighbours_A": {"Hf": [2.12, 2.14, 2.14, 2.17], "O": [2.57, 2.58, 2.68, 2.79, 2.79, 2.98, 3.15, 3.19]}, "guest_Voronoi_volume_A3": 11.9, "largest_move_of_the_host_A": 0.63, "guest_Bader_charge_e": -1.77, "levels": [{"eV": 0.19, "filling": 1.0, "share_on_the_guest": 0.01, "share_within_3.2_A": 0.15}, {"eV": 0.24, "filling": 1.0, "share_on_the_guest": 0.01, "share_within_3.2_A": 0.11}, {"eV": 0.4, "filling": 1.0, "share_on_the_guest": 0.4, "share_within_3.2_A": 0.71}, {"eV": 0.7, "filling": 1.0, "share_on_the_guest": 0.44, "share_within_3.2_A": 0.79}], "segregation_energy_eV": -0.14}}, {"form": "in place of O, 3.1 Å from the plane", "such_places_per_nm2": 2.28, "r²SCAN": {"site_without_the_guest": {"neighbours": "4 Hf at a mean 2.20 Å and 7 O at a mean 2.70 Å", "Voronoi_volume_A3": 12.0}, "guest_to_neighbours_A": {"Hf": [2.08, 2.13, 2.17, 2.17], "O": [2.57, 2.62, 2.7, 2.74, 2.77, 2.89, 2.99]}, "guest_Voronoi_volume_A3": 12.0, "largest_move_of_the_host_A": 0.61, "guest_Bader_charge_e": -1.75, "levels": [{"eV": 0.13, "filling": 1.0, "share_on_the_guest": 0.04, "share_within_3.2_A": 0.14}, {"eV": 0.17, "filling": 1.0, "share_on_the_guest": 0.03, "share_within_3.2_A": 0.1}, {"eV": 0.42, "filling": 1.0, "share_on_the_guest": 0.41, "share_within_3.2_A": 0.69}, {"eV": 0.59, "filling": 1.0, "share_on_the_guest": 0.42, "share_within_3.2_A": 0.77}], "segregation_energy_eV": -0.09}}, {"form": "in place of O, 2.9 Å from the plane", "such_places_per_nm2": 2.28, "r²SCAN": {"site_without_the_guest": {"neighbours": "4 Hf at a mean 2.20 Å and 8 O at a mean 2.74 Å", "Voronoi_volume_A3": 12.1}, "guest_to_neighbours_A": {"Hf": [2.11, 2.12, 2.13, 2.18], "O": [2.55, 2.57, 2.68, 2.76, 2.77, 2.95, 2.96, 3.03]}, "guest_Voronoi_volume_A3": 11.9, "largest_move_of_the_host_A": 0.09, "guest_Bader_charge_e": -1.75, "levels": [{"eV": 0.24, "filling": 1.0, "share_on_the_guest": 0.05, "share_within_3.2_A": 0.16}, {"eV": 0.3, "filling": 1.0, "share_on_the_guest": 0.24, "share_within_3.2_A": 0.48}, {"eV": 0.47, "filling": 1.0, "share_on_the_guest": 0.45, "share_within_3.2_A": 0.77}, {"eV": 0.56, "filling": 1.0, "share_on_the_guest": 0.43, "share_within_3.2_A": 0.79}], "segregation_energy_eV": 0.03}}, {"form": "in place of O, 1.6 Å from the plane", "such_places_per_nm2": 2.28, "r²SCAN": {"site_without_the_guest": {"neighbours": "4 Hf at a mean 2.20 Å and 5 O at a mean 2.56 Å", "Voronoi_volume_A3": 12.0}, "guest_to_neighbours_A": {"Hf": [2.07, 2.13, 2.18, 2.18], "O": [2.45, 2.56, 2.61, 2.73, 2.76]}, "guest_Voronoi_volume_A3": 11.9, "largest_move_of_the_host_A": 0.13, "guest_Bader_charge_e": -1.74, "levels": [{"eV": 0.24, "filling": 1.0, "share_on_the_guest": 0.1, "share_within_3.2_A": 0.25}, {"eV": 0.28, "filling": 1.0, "share_on_the_guest": 0.12, "share_within_3.2_A": 0.28}, {"eV": 0.49, "filling": 1.0, "share_on_the_guest": 0.41, "share_within_3.2_A": 0.73}, {"eV": 0.79, "filling": 1.0, "share_on_the_guest": 0.38, "share_within_3.2_A": 0.75}], "segregation_energy_eV": 0.04}}, {"form": "in place of O, 1.8 Å from the plane (the roomiest site)", "such_places_per_nm2": 2.28, "r²SCAN": {"site_without_the_guest": {"neighbours": "3 Hf at a mean 2.13 Å and 8 O at a mean 2.84 Å", "Voronoi_volume_A3": 13.9}, "guest_to_neighbours_A": {"Hf": [2.04, 2.13, 2.16], "O": [2.61, 2.68, 2.72, 2.92, 3.06, 3.08, 3.08, 3.12, 3.18]}, "guest_Voronoi_volume_A3": 13.9, "largest_move_of_the_host_A": 0.56, "guest_Bader_charge_e": -1.74, "levels": [{"eV": 0.24, "filling": 1.0, "share_on_the_guest": 0.02, "share_within_3.2_A": 0.07}, {"eV": 0.33, "filling": 1.0, "share_on_the_guest": 0.41, "share_within_3.2_A": 0.68}, {"eV": 0.63, "filling": 1.0, "share_on_the_guest": 0.43, "share_within_3.2_A": 0.81}, {"eV": 0.85, "filling": 1.0, "share_on_the_guest": 0.55, "share_within_3.2_A": 0.86}], "segregation_energy_eV": 0.15}}], "lowest_form": {"segregation_energy_eV": {"r²SCAN": -0.16, "HSE06": -0.17, "DD-PBE0": -0.17, "PBEsol": -0.11}, "agreement": "The methods agree on the sign. In r²SCAN, HSE06, DD-PBE0 and PBEsol the boundary binds the guest. They span 0.06 eV, or 35% of the largest."}, "structure": {"about": "The lowest form at the boundary, relaxed in r²SCAN, in Å, from the guest outwards. The boundary is normal to z.", "cell": [[10.233, -6.527, 0.0], [9.952, 6.527, 0.0], [3.035, 1.275, 31.442]], "atoms": "N 0.00 0.00 0.00; Hf -1.47 1.37 -0.54; Hf 1.77 0.99 -0.67; Hf 0.20 -2.11 -0.27; Hf 0.15 0.20 2.14; O 2.17 0.31 1.28; O 0.28 2.38 -1.14; O -1.82 1.10 1.64; O 0.37 -1.99 1.94; O -1.10 0.66 -2.55; O -1.86 -2.05 0.71; O 1.65 -1.88 -1.81; O -1.16 -2.39 -1.71; O 0.37 2.26 2.26; O -3.02 0.03 -1.18; O 1.80 1.22 -2.85; O 2.12 -3.03 0.35; O -1.37 -0.70 3.41; O -1.37 3.48 0.35; O 3.59 -0.01 -1.17; Hf -3.10 -2.11 -0.88; O 3.23 2.33 -0.23; O 1.46 0.12 3.77; Hf -1.59 -2.71 2.63; Hf 0.18 0.42 -4.10; O -3.53 2.26 -0.27; O -0.02 -4.21 -0.22; Hf -1.61 3.13 2.44; Hf 3.67 -2.17 -0.93; Hf -3.33 0.19 2.86; O -0.06 -1.62 -4.09; Hf 3.39 0.19 2.87; Hf 0.15 4.40 -0.91; Hf -3.01 0.39 -3.37; Hf 1.88 -3.38 2.45; O 3.18 -1.85 2.86; O -3.07 -1.84 -3.10; O 1.37 4.50 0.72; O -4.63 0.23 1.26; Hf 1.62 3.82 2.64; O -3.56 -1.85 2.86; Hf 1.88 -2.48 -3.84; O 2.10 4.19 -1.69; Hf -1.33 -3.18 -3.60; Hf 3.72 0.37 -3.37; O 3.16 2.38 3.18; Hf -4.96 0.83 -0.71; O -0.04 2.59 -4.39; O -2.86 2.49 -3.43; O 2.15 -0.49 -4.66; O -0.08 -4.16 3.19; O -2.99 -4.19 -1.04; Hf 1.90 3.35 -3.56; O 3.78 -1.78 -3.18; O 4.94 1.08 1.61; O -1.79 0.32 -5.00; O 0.61 -4.04 -3.43; O -3.58 2.37 3.18; O 4.89 -2.05 0.69; O -1.40 2.65 4.45; Hf 5.17 1.40 -0.51; O -1.88 4.73 -1.78; Hf -3.30 4.28 -0.26; Hf 1.96 -5.09 -0.50; O -5.12 -1.30 -1.46; O -0.33 4.68 2.87; O -4.63 -3.05 0.32; O -2.86 -4.28 2.24; O 0.28 4.73 -3.16; O 3.91 2.55 -3.28; Hf -1.45 -5.53 -0.66; O 0.35 -1.90 5.42; Hf -1.62 4.06 -3.83; O -4.95 1.24 -2.86; Hf -1.60 -1.00 5.58; O 1.68 -5.41 1.64; O -3.11 0.41 5.03; O -1.83 -3.02 4.82; O -0.30 0.54 5.94; Hf 1.65 -0.34 5.74; O 1.40 3.51 4.82; O 5.61 0.61 -2.50; O -1.47 -5.31 -2.82; O 3.63 0.41 5.04; O 2.10 -3.88 4.44; O 0.41 0.63 -6.25; O 5.59 -2.41 -1.72; Hf 5.13 -2.71 2.62; O 5.38 -0.70 3.42; Hf 5.13 3.13 2.44; O -5.28 0.14 3.78; O -4.57 -0.47 -4.67; Hf -0.11 2.59 6.02; Hf 0.16 -3.93 5.33; O 2.16 2.90 -5.61; O 6.69 -0.02 0.00; Hf -4.84 -2.50 -3.97; O -3.26 -3.95 -4.42; Hf -3.35 2.59 5.32; O -1.08 -3.63 -5.65; Hf 3.39 2.59 5.33; O 3.45 -3.95 -4.39; O -6.84 0.02 0.09; O 1.71 -2.80 -6.02; Hf -6.54 -2.14 -0.20; Hf -4.82 3.34 -3.62; O -6.45 2.29 -1.02; O -6.35 -1.97 1.95; Hf -6.58 0.22 2.22; O 1.87 1.67 6.54; Hf 0.49 -6.14 -3.37; O 4.94 0.38 -4.99; Hf 0.20 2.82 -6.51; Hf 1.93 -0.78 -6.79; O -6.37 2.26 2.26; Hf -1.55 -0.12 -6.98; Hf 6.89 0.18 2.18; O 3.15 -1.75 6.33; O -1.79 3.73 -6.00; O 5.34 2.65 4.44; O -2.85 -1.68 -6.68; O -3.57 -1.75 6.33; O 4.91 -3.02 4.82; O 7.11 -1.98 1.92; Hf 5.13 -1.00 5.59; O -2.06 2.53 6.92; Hf -5.08 -0.35 5.76; O -0.04 -1.53 -7.55; Hf -6.56 0.42 -4.07; O -4.59 2.89 -5.65; O -1.40 -1.48 7.59; O 3.23 0.77 -7.15; O 3.89 -1.67 -6.66; O 0.39 -6.12 5.03; O -0.35 4.77 6.34; Hf 3.39 -3.94 6.02; O 3.58 4.64 5.42; O 6.68 -1.61 -4.10; O -3.50 0.78 -7.16; Hf 6.89 0.42 -4.07; Hf 1.62 5.53 5.60; O -6.75 -1.62 -4.05; O -1.31 1.91 -7.75; O 1.41 -0.66 7.95; Hf -3.00 -3.72 -6.55; O 1.44 -4.00 6.92; Hf 0.21 -3.72 -7.22; O 0.39 4.85 -6.66; O -7.85 0.66 -2.49; O -1.35 -4.86 6.55; O -5.01 -2.81 -6.01; O -4.85 1.67 6.55; Hf -4.79 -0.75 -6.81; Hf 3.70 -3.71 -6.53; Hf -3.30 2.82 -7.22; Hf 3.41 2.80 -7.22; O 0.12 2.81 8.18; Hf 5.18 -0.11 -6.97; O 1.49 2.71 -8.12; O 4.67 2.53 6.92; O 6.42 0.54 5.95; O -8.09 -0.68 3.43; O -6.32 0.64 -6.24; O 8.84 0.24 1.25; Hf 1.64 1.36 8.71; O 8.17 0.13 3.77; O -3.13 0.50 8.52; O 7.08 -1.89 5.42; O 2.15 -1.22 -8.80; O -1.73 -3.82 -8.14; O 0.01 -5.76 -7.13; O -7.04 0.54 5.95; Hf -3.34 -1.54 8.49; O 3.60 0.50 8.52; Hf 3.38 -1.54 8.49; Hf -0.11 -1.55 9.15; O 2.19 -4.63 -7.76; O 1.82 5.05 7.59; Hf 6.62 2.59 6.02; Hf -1.85 2.05 8.90; O -1.78 -0.39 -9.18; O 5.33 -1.48 7.59; O -0.34 0.63 9.43; O 7.14 0.62 -6.25; O -5.32 -0.66 7.95; O 5.41 1.91 -7.75; O 3.63 -3.72 8.18; Hf 0.21 -1.31 -9.69; O -0.31 -3.60 9.09; O 0.40 0.73 -9.81; Hf -0.12 4.99 8.49; O -8.50 0.33 -4.98; O -9.86 0.02 -1.17; O 2.91 2.92 9.09; O -4.58 -1.21 -8.80; O 0.45 -3.50 -9.38; O 8.89 -0.47 -4.65; O -5.24 2.72 -8.13; Hf 1.65 -4.48 8.90; Hf 8.37 -0.35 5.76; Hf -5.09 1.37 8.71; Hf -1.55 1.62 -9.93; O 6.69 -1.53 -7.55; O 1.86 -2.45 9.73; O -6.76 -1.53 -7.54; O -3.82 2.93 9.09; O -3.06 3.03 -9.38; Hf 4.88 2.05 8.90; O -1.36 5.32 -8.79; O 4.95 -0.39 -9.17; O -2.07 -1.60 10.11; Hf 1.69 2.29 -10.12; Hf 10.11 0.19 2.87; O 3.67 3.03 -9.38; O -1.64 4.08 9.73; O -0.25 3.18 -10.26; Hf -8.28 -0.11 -6.97; O 1.88 0.70 10.65; Hf 3.11 4.97 9.15; Hf -3.29 -1.32 -10.38; Hf 3.44 -1.32 -10.37; Hf 8.66 -0.78 -6.78; O 6.85 2.81 8.18; Hf -1.53 -4.24 -10.13; O 3.21 0.88 -10.69; O -1.30 -2.23 -10.91; O 4.66 -1.60 10.11; Hf 1.95 -4.91 -9.93; O 3.25 -3.35 -10.28; O -3.52 0.88 -10.69; O 1.15 4.92 10.11; Hf 5.18 1.62 -9.93; O -3.48 -3.35 -10.27; O 0.13 -1.34 11.29; O -2.07 1.73 11.05; O 8.14 -0.66 7.95; Hf 6.62 -1.55 9.15; O 6.39 0.63 9.43; O 1.51 -1.40 -11.27; Hf -5.03 2.29 -10.12; Hf -0.06 5.21 -10.37; Hf -0.15 0.84 11.58; O -6.33 0.73 -9.81; O 5.09 4.08 9.73; O -4.85 0.70 10.65; Hf -6.52 -1.30 -9.69; O -7.06 0.63 9.43; Hf 6.94 -1.30 -9.68; O 0.05 2.91 11.68; O -1.35 1.21 -11.94; O -0.02 -5.65 -10.69; O 4.66 1.73 11.05; O 1.44 -4.80 11.05; O 7.12 0.73 -9.82; Hf 8.37 1.36 8.71; Hf 1.57 -2.76 11.87; O 5.43 -2.23 -10.90; Hf -1.74 -2.16 12.08; O -5.23 -1.41 -11.28; O -8.51 -0.39 -9.17; O -2.00 5.12 -11.27; O 1.46 1.99 -12.33; Hf -1.94 3.77 11.87; Hf 3.11 0.80 12.25; O 3.56 -3.62 11.68; Hf -3.62 0.80 12.25; O 3.35 5.18 11.29; Hf 1.49 4.36 12.08; O -0.27 -3.66 12.40; O -3.04 -1.09 -12.53; O -1.59 -0.02 12.84; O 3.03 -1.36 12.53; O 2.96 2.87 12.40; O 3.69 -1.09 -12.53; O -3.69 -1.36 12.54; O 5.38 1.21 -11.94; O 1.16 1.00 13.08; Hf 4.99 -2.16 12.08; O -1.76 -4.53 -12.33; O 6.86 -1.34 11.29; O -3.77 2.87 12.40; Hf -3.27 1.10 -12.83; Hf 3.46 1.10 -12.83; Hf 4.79 3.77 11.87; Hf 6.57 0.84 11.59; O 0.42 -3.39 -12.92; O 10.33 0.50 8.52; Hf -1.53 -2.51 -13.09; O -0.23 -0.95 -13.42; Hf 1.72 -1.86 -13.26; Hf -6.88 0.84 11.59; O -5.26 2.00 -12.33; O -0.47 5.16 12.54; Hf -0.08 1.09 -13.53; O -3.08 3.14 -12.92; O 8.61 0.70 10.65; O -8.03 -2.23 -10.90; O 6.78 2.91 11.68; O 5.14 -0.02 12.84; Hf 0.23 -5.43 -12.84; O 1.07 -1.97 13.88; Hf -1.79 4.66 -13.26; O 1.94 0.18 -14.06; O -0.25 3.28 -13.82; O -5.57 1.00 13.08; Hf -5.01 -1.86 -13.26; Hf 5.20 -2.51 -13.09; O -8.08 1.20 -11.94; O 1.63 6.51 12.84; O 3.25 -3.25 -13.82; O -1.82 -2.60 14.24; O -3.48 -3.25 -13.82; O -2.01 1.01 -14.45; O -6.31 -3.39 -12.92; O 3.05 0.49 14.47; O -2.44 4.56 13.88; O 1.41 3.93 14.24; O -4.79 0.18 -14.06; O -0.70 2.65 14.67; O 6.50 -0.95 -13.41; O -3.68 0.49 14.47; Hf -3.30 -5.43 -13.53; Hf 1.30 1.84 14.93; Hf 2.98 -1.72 14.72; O -6.96 -0.95 -13.42; Hf -6.80 1.09 -13.53; O 4.29 4.56 13.88; O 4.72 1.01 -14.45; O 4.91 -2.60 14.24; Hf -3.75 -1.72 14.72; O 7.89 1.00 13.08; O 2.80 -3.88 14.67; O -1.28 -2.96 -15.09; O 0.01 0.28 15.43; O -1.28 -6.35 -14.06; Hf -0.53 4.81 14.72; Hf -1.91 1.15 15.34; Hf -0.20 -1.76 15.45; O 1.50 -2.14 -15.41; O 1.95 3.57 -15.09; Hf -8.26 -2.51 -13.09; O 0.20 1.33 -15.66; Hf 9.84 0.80 12.25; O -9.77 -1.09 -12.52; Hf -5.42 1.84 14.93; O 6.02 2.65 14.67; Hf 4.82 1.15 15.34; O -2.00 4.38 -15.41; O -4.78 3.57 -15.09; Hf 1.60 -5.38 15.34; O -5.22 -2.14 -15.41; Hf 3.02 4.77 15.45; O -3.03 -5.20 -15.66; O -6.72 0.28 15.43; O 6.74 0.28 15.43; Hf 6.53 -1.76 15.45; O -8.74 1.01 -14.45; O -6.53 1.33 -15.66; Hf 8.03 1.84 14.93; O 9.78 0.49 14.47"}, "notes_on_the_results": {"doubts": ["The cell's two grains differ in potential. The zero is in the one at smaller z, and against the other every segregation energy would change by about -0.1 eV."]}, "run_times": ["relaxations with the learned potential PET-MAD, which propose the guest's sites, 2 runs (240 to 360 atoms): 379 to 1,840 s each on 16 vCPUs (AMD EPYC, Intel Xeon).", "r²SCAN relaxation, 7 runs (240 atoms): 183 to 711 s each on 16 vCPUs (AMD EPYC, Intel Xeon, Intel Xeon 6975P-C).", "drawing starts for a learned potential, 2 runs (240 to 360 atoms): 3 to 21 s each on 4 vCPUs (AMD EPYC, Intel Xeon).", "relaxations with a learned potential, and not DFT, 2 runs (240 to 360 atoms): 3 to 44 s each on one shared H100.", "r²SCAN single point, with a search for lower electronic states, in the DFT code, 2 runs (240 to 360 atoms): 31 to 58 s each on one H200.", "r²SCAN single point, with a search for lower electronic states, in the DFT code, 13 runs (240 to 360 atoms): 26 to 62 s each on one H100.", "r²SCAN relaxation, 5 runs (360 atoms): 303 to 618 s each on 32 vCPUs (AMD EPYC, Intel Xeon).", "r²SCAN single point, with a search for lower electronic states, in the DFT code, in which at least one calculation stopped for want of memory, 4 runs: 1,191 to 1,965 s each on 32 vCPUs (AMD EPYC, Intel Xeon, Intel Xeon 6975P-C).", "r²SCAN band edges of the perfect crystal (12 atoms): 5 s on 16 vCPUs (AMD EPYC).", "HSE06 stresses of the perfect crystal, for its lattice, in the DFT code (12 atoms): 42 s on 16 vCPUs (AMD EPYC).", "HSE06 single point, with a search for lower electronic states, in the DFT code, 3 runs (360 atoms): 204 to 212 s each on one H100.", "HSE06 band edges of the perfect crystal (12 atoms): 14 s on 16 vCPUs (AMD EPYC).", "r²SCAN electronic permittivity of the perfect crystal (12 atoms): 29 s on 16 vCPUs (AMD EPYC).", "DD-PBE0 stresses of the perfect crystal, for its lattice, in the DFT code (12 atoms): 34 s on 16 vCPUs (AMD EPYC).", "DD-PBE0 single point, with a search for lower electronic states, in the DFT code, 2 runs (360 atoms): 259 to 261 s each on one H100.", "DD-PBE0 single point, with a search for lower electronic states, in the DFT code (360 atoms): 213 s on one H200.", "DD-PBE0 band edges of the perfect crystal (12 atoms): 16 s on 16 vCPUs (AMD EPYC).", "PBEsol stresses of the perfect crystal, for its lattice, in the DFT code (12 atoms): 10 s on 16 vCPUs (AMD EPYC).", "PBEsol single point, with a search for lower electronic states, in the DFT code, 2 runs (360 atoms): 31 to 43 s each on one H100.", "PBEsol single point, with a search for lower electronic states, in the DFT code (360 atoms): 30 s on one H200.", "PBEsol band edges of the perfect crystal (12 atoms): 4 s on 16 vCPUs (AMD EPYC).", "r²SCAN relaxation, 38 runs (360 atoms): 20 to 37 s each on one H100."]}